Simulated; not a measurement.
{"title": "Diffusion of V through Ta₂N, as an interstitial", "series": ["Guests in Ta₂N, between the sites", "V in conducting nitrides, between the sites"], "method": "Plane-wave PAW DFT in our DFT code, in a neutral periodic cell of the ideal crystal, of fixed size, at 0 K, with no zero-point energy or spin–orbit coupling. The learned potential PET-OMat-S 1.0 proposed starting structures, and gives none of the values. r²SCAN relaxed them with quicker settings: a 2×2×2 k-mesh, a smearing of 0.2 eV, coarser grids, larger cores for a host's late metals, and plane waves that fade out around 390 eV. r²SCAN's energies are single points at those structures, on a 6×6×6 mesh (interpolated from a coarser one) with that cutoff at 510 eV and a search for lower electronic and magnetic states, and are extrapolated from a smearing of 0.1 eV to none. PBEsol, RPBE and optB86b-vdW gave single points on the coarse mesh, with spin only where r²SCAN has moments and with those structures stretched to each one's own lattice, and take r²SCAN's correction for the mesh. Tantalum has 13 valence electrons.", "search": "The potential found 27 forms and tried 79 paths between them. r²SCAN then made 29 relaxations, screened the saddles that could matter by single points, and made 26 climbing-image elastic bands, from bent starts. No saddle's vibrations were calculated. The search lets the guest push out a host atom that stays near, but adds no other defect to the ideal crystal. This is diffusion through the perfect lattice, while in a real film grain boundaries are often much faster.", "definitions": "The migration barrier is the highest saddle of the lowest path found on which the guest can travel without end, over the defect's lowest form. The highest saddle over the guest's own element is the solution energy plus the barrier. The guest comes from body-centred cubic V. A relaxation volume is by how much the defect would swell the crystal at a fixed shape (which the bulk modulus also assumes), and directions are on the conventional cell's three axes.", "known_errors": "Interstitials' barriers in compounds haven't been checked against measurements. In tests, a final mesh 1.6 times as dense moved 9 barriers by 0.01 eV on average (0.4% of their size, and 0.03 eV at most), and 21 vacancies' formation energies by 0.03 eV on average (1.4% of their size, and 0.13 eV at most). Cells of twice the size moved 14 barriers by 0.09 eV on average (3.0% of their size, and 0.39 eV at most), and 12 vacancies' formation energies by 0.07 eV on average (2.3% of their size, and 0.29 eV at most). VASP in our DFT code's place moved 7 barriers by 0.01 eV on average (0.3% of their size, and 0.02 eV at most), and 4 vacancies' formation energies by 0.01 eV on average (0.3% of their size, and 0.02 eV at most). The search can miss a lower path or form. Of 53 routes that a test searched again, twice as hard and with other potentials, 4 ended with a saddle or a resting form over 0.1 eV lower, and 2 with one that much higher, by up to 23% of the barrier. ", "host": {"name": "Ta₂N", "structure": "ε-Fe₂N type, a hexagonal metal with half its octahedral holes filled", "space_group": "P-31m (162)", "r²SCAN lattice constants, Å": [5.29, 5.29, 4.931], "r²SCAN bulk modulus, GPa": 298, "supercell": "108 sites, at least 11.67 Å from their images", "formation energy, eV per atom": {"r²SCAN": -1.03, "PBEsol": -1.06, "RPBE": -0.78, "optB86b-vdW": -1.03}, "r²SCAN mean Bader charges, e": {"Ta": 0.93, "N": -1.86}, "r²SCAN chemical potentials, in eV from the pure elements'": {"Ta-rich": {"Ta": 0.0, "N": -3.09}, "N-rich": {"Ta": -1.54, "N": 0.0}}}, "values": {"migration barrier, eV": {"r²SCAN": 0.83, "PBEsol": 0.59, "RPBE": 0.81, "optB86b-vdW": 0.61}, "solution energy, eV": {"r²SCAN": 6.51, "PBEsol": 6.61, "RPBE": 6.3, "optB86b-vdW": 6.4}, "highest saddle over the guest's own element, eV": {"r²SCAN": 7.33, "PBEsol": 7.21, "RPBE": 7.11, "optB86b-vdW": 7.01}, "directions": "That barrier is for travel within the (0 0 1) plane or any equivalent.", "migration barrier in all three dimensions, eV": {"r²SCAN": 0.92, "PBEsol": 0.78, "RPBE": 0.93, "optB86b-vdW": 0.79}, "agreement": "r²SCAN, PBEsol, RPBE and optB86b-vdW put the migration barrier from 0.59 to 0.83 eV, a spread of 29% of r²SCAN's value."}, "rates": {"about": "Each is log₁₀ of a rate in s⁻¹, as ν exp(−E/kT) with that functional's energy. ν is 2.4 THz, the frequency in a sine-shaped well of the limiting hop's r²SCAN height, length and mass. That leaves out the entropy and the number of equivalent hops, which can add two or more decades, and an error of 0.1 eV is 0.75 decades at 400 °C.", "one interstitial's passages over the highest saddle": {"100 °C": {"r²SCAN": 1.2, "PBEsol": 4.4, "RPBE": 1.4, "optB86b-vdW": 4.1}, "400 °C": {"r²SCAN": 6.2, "PBEsol": 8.0, "RPBE": 6.3, "optB86b-vdW": 7.8}, "800 °C": {"r²SCAN": 8.5, "PBEsol": 9.6, "RPBE": 8.6, "optB86b-vdW": 9.5}}}, "the lowest form, in r²SCAN": {"form": "The guest lies off the sites, 1.14 Å from the nearest. Empty or shared site: N (1.1 Å from the guest). An atom of N lies off the sites, 1.95 Å from the guest.", "guest's nearest atoms' distances, Å": {"N": [1.95], "Ta": [2.15, 2.38, 2.38]}, "guest's Bader charge, e": 0.2, "guest's Bader volume, Å³": 11.6, "guest's moment, μB": 0.0, "relaxation volume, Å³": 19.4, "atoms around the guest (x y z from it, Å)": "N 1.91 0.00 0.39; Ta -2.15 0.00 0.04; Ta 1.39 -1.93 -0.02; Ta 1.39 1.93 -0.02; Ta -0.67 -1.50 2.30; Ta -0.67 1.50 2.30; Ta -0.65 -1.52 -2.54; Ta -0.65 1.52 -2.54; Ta 1.93 0.00 2.36; N -2.51 -1.55 -1.38; N -2.51 1.55 -1.38; Ta 2.01 0.00 -2.62; Ta -1.53 -3.03 -0.14; Ta -1.53 3.03 -0.14; N 0.26 -3.12 -1.36; N 0.26 3.12 -1.36"}, "the highest saddle, in r²SCAN": {"on a hop in which": "the guest moves 2.84 Å", "guest's nearest atoms' distances, Å": {"N": [2.16, 2.38], "Ta": [2.21, 2.23, 2.34, 2.68, 2.72, 2.78, 2.79]}, "guest's Bader charge, e": 0.06, "guest's Bader volume, Å³": 11.2, "guest's moment, μB": 0.0, "relaxation volume, Å³": 16.0, "atoms around the guest (x y z from it, Å)": "N -0.38 0.68 2.01; Ta 1.81 0.87 0.94; Ta -1.69 -1.00 1.06; Ta 0.73 -0.89 -2.04; N 2.20 -0.80 -0.43; Ta -1.23 2.22 0.84; Ta -2.08 0.63 -1.64; Ta 0.48 2.18 -1.67; Ta 1.32 -2.34 0.75; N -0.37 0.69 -3.03; N -0.43 -2.42 2.09; N -3.10 -0.86 -0.45; Ta 0.51 -0.81 3.23"}, "path": {"about": "Energies here are r²SCAN's with the quicker settings, over form A, which is the lowest with the final ones. These hops can be repeated without end, and each round advances the guest by 2.65 Å along [0 1 0] on average.", "forms": {"A": {"energy, eV": 0.0, "form": "The guest lies off the sites, 1.14 Å from the nearest. Empty or shared site: N (1.1 Å from the guest). An atom of N lies off the sites, 1.95 Å from the guest."}, "B": {"energy, eV": 0.27, "form": "The guest lies off the sites, 1.46 Å from the nearest. Empty or shared site: Ta (1.5 Å from the guest). An atom of Ta (2.2 Å from the guest) lies off the sites, 2.04 Å from an atom of N."}, "C": {"energy, eV": 0.44, "form": "The guest lies off the sites, 2.14 Å from the nearest."}}, "hops": [{"from": "B", "to": "C", "in which": "the guest moves 2.84 Å", "top, eV": 0.77}, {"from": "C", "to": "B", "in which": "the guest moves 0.8 Å", "top, eV": 0.52}]}, "run_times": ["r²SCAN relaxation of the perfect supercell, in our DFT code (108 atoms): 62 s on 16 vCPUs (AMD EPYC).", "r²SCAN single points at the full cutoff, on the fine mesh with a search for lower electronic states, and on the coarse mesh, in our DFT code (108 atoms): 356 s on 32 vCPUs (AMD EPYC).", "single points in PBEsol, RPBE, optB86b-vdW, in our DFT code (108 atoms): 112 s on 8 vCPUs (AMD EPYC).", "relaxations of a reference crystal or molecule in each functional, in our DFT code, 8 runs (1 to 9 atoms): 5 to 60 s each on 8 vCPUs (AMD EPYC).", "a search for forms and paths with the learned potential PET-OMat-S 1.0, which only proposes structures (109 atoms): 783 s on 8 vCPUs (Intel Xeon).", "a stretch of the search for the lowest path, which is many r²SCAN relaxations and elastic bands, in our DFT code (109 atoms): 720 s on one H100.", "r²SCAN single points at the full cutoff, on the fine mesh with a search for lower electronic states, and on the coarse mesh, in our DFT code, 6 runs (109 atoms): 39 to 45 s each on one H100.", "single points in PBEsol, RPBE, optB86b-vdW, in our DFT code (109 atoms): 43 s on one H100."]}